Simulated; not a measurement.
{"reaction": "SiH3N(CH3)2 + CH3C(O)OH → SiH3OC(CH3)(O) + HN(CH3)2", "what": "Protolysis in the gas: the CH3C(O)O of CH3C(O)OH takes the place of N(CH3)2 on Si, and that leaves with its H.", "about": "One reaction of two uncharged molecules in the gas. The first is a precursor for atomic layer or chemical vapour deposition, a fragment of one or the product of its earlier exchanges, and the other a co-reactant, etchant, by-product or radical that it may meet. Such reactions run where doses overlap, and are only analogues of those on a surface. The reaction was listed by rule, so the same pair may react faster in another way, and its molecules may never have been made. Each is taken as a monomer, though some, such as BH3 and many of Al's, dimerise. Formulas show which atoms are joined, and no multiple bonds.", "method": {"program": "PySCF 2.15.1, in Gaussian basis sets with density fitting. Elements beyond Kr have scalar-relativistic core potentials, and lighter ones no relativity.", "search": "The learned potential OrbMol-v2 searched each molecule's shapes, conformers and spins. It sought the path from random guesses with the bonds half made, and by drawing the free molecules together, and followed each saddle down on both sides. Isomers of one complex are taken to interconvert freely.", "structures": "The lowest few forms of each molecule and the lowest path's saddles were relaxed in ωB97X-D3(BJ), in def2-TZVP with def2-SVP on C and H. So were that path's intermediates, and the reactants' complex and the deepest one where the potential binds them by over 34 kJ/mol, in one whole spin. That functional also gave the harmonic vibrations (by finite differences), the dipoles, the Mayer bond orders and the Hirshfeld charges, whose free atoms are spherical, spin-restricted Hartree–Fock ones.", "energies": "Single points on those structures in def2-TZVPD, with no counterpoise correction. ωB97M-V is the main method, and each molecule has the spin that is lowest in it. Open shells are unrestricted, and so is a singlet saddle, pair's complex or molecule with a partly filled d shell, where ωB97X-D3(BJ) finds that lower. Those states were tested for stability only in that functional, from which the others start. The d⁰ molecules of Cr, Ru and Os were tested too, unless a doubt says otherwise, but are taken as open shells only where all four functionals prefer that by 8 kJ/mol or more, since exact exchange favours it. Other singlet molecules are restricted and untested. r²SCAN has no exact exchange, and usually puts barriers too low. Spin–orbit coupling is left out, but for the levels of free O, OH and halogen atoms, which are from separate first-order PBE0 runs in our DFT code.", "CCSD(T)": "On restricted Hartree–Fock orbitals with a frozen core, in def2-TZVPP, plus MP2's change on going to def2-QZVPP. It isn't extrapolated to a complete basis. Transition metals' outer s and p shells, and the d shells of Ga to Br and In to I, are correlated in these valence bases with no counterpoise correction, which overbinds their saddles and complexes (by up to 26 kJ/mol, or 39%, in a few tests in MP2).", "thermal_terms": "Ideal gases at 1 bar, of rigid rotors with unscaled harmonic vibrations, each in one conformer. The entropy of modes under about 100 cm⁻¹ is damped by Grimme's formula. All the methods share these terms.", "rates": "Transition-state theory from the free reactants over each saddle, with Eckart's tunnelling. That is in series with their meeting, as hard spheres 5 Å across, and with the products' parting, by detailed balance with such a meeting (or for a single product, with its falling apart at kT/h). They're forward rates, in the limit of high pressure, with any complex in a steady state. An error of 10 kJ/mol changes one eightfold at 300 °C. The shared entropies' error can be tenfold too, and isn't in the spread."}, "known_errors": ["Against measurements on small molecules, ωB97M-V missed three of our five marks. Its reaction enthalpies are off by 7 kJ/mol on average (8%) in 27 cases with no transition metal, which passed, and by 20 (24%) in 14 with one, which missed. Its 16 rates of abstraction are off threefold on average, which passed. Its 12 other rates are off twentyfold, and their changes between like cases by 106%, which missed. The worst are its only two of transition metals: Ti(NMe2)4 with NH3 is ten million times too slow, for no known reason, and Fe(CO)4 with H2, which changes spin, 20,000 times too fast. Its 20 activation energies are off by 7 kJ/mol (42%), which missed. In that order CCSD(T), which lacks that Ti case, is off by 6%, 16%, elevenfold, eightfold and 21%. Four more cases have no calculated rate. Nearly all the rates are of silanes and germanes, and none is of Mo, W, Ru, Rh or Ir, nor of an exchange between centres, a silylation, an addition to an oxo or a transfer of O.", "In 47 random cases with a rate, most of them small, a separate search from other random starts gave one over ten times higher in 1 (2%), by 300,000 times, and over ten times lower in 2.", "DFT refines only the potential's lowest saddle for a stage, unless that fails. "], "molecules": {"SiH3N(CH3)2": {"spin": "singlet", "reacting_bonds": ["Si–N 1.72 Å, order 1.11"], "charges_e": ["Si +0.34"], "dipole_D": 1.06, "symmetry_number": 1}, "CH3C(O)OH": {"spin": "singlet", "reacting_bonds": ["H–O 0.97 Å, order 0.95"], "dipole_D": 1.77, "symmetry_number": 1}, "SiH3OC(CH3)(O)": {"spin": "singlet", "reacting_bonds": ["Si–O 1.70 Å, order 0.95; summed over that group's 2 donor atoms, 1.04"], "charges_e": ["Si +0.39"], "dipole_D": 1.85, "symmetry_number": 1}, "HN(CH3)2": {"spin": "singlet", "reacting_bonds": ["H–N 1.01 Å, order 0.98"], "dipole_D": 1.07, "symmetry_number": 1}}, "reaction_enthalpy_at_298_K_kJ_mol": {"ωB97M-V": -34.4, "PW6B95-D3(BJ)": -34.8, "PBE0-D3(BJ)": -30.0, "r²SCAN-D4": -34.7, "CCSD(T)": -35.5, "range": "5.5 kJ/mol, 16% of their mean size", "signs": "agree"}, "of_which_zero_point_kJ_mol": 2.0, "reaction_entropy_at_298_K_J_mol_K": -6.4, "ωB97M-V_reaction_free_energy_at_1_bar_kJ_mol": {"100 °C": -32.1, "200 °C": -31.6, "300 °C": -31.0, "400 °C": -30.5}, "paths": [{"whole_spin": "singlet", "tries": 128, "path": "The lowest found. A lower one may exist.", "stages": [{"saddle_between": "the reactants' complex and the products' complex, by descents on the potential, whose saddle is like this one", "imaginary_mode_cm-1": "790i", "enthalpy_over_the_free_reactants_at_298_K_kJ_mol": {"ωB97M-V": -26.4, "PW6B95-D3(BJ)": -20.2, "PBE0-D3(BJ)": -32.0, "r²SCAN-D4": -37.7, "CCSD(T)": -24.3, "range": "17.5 kJ/mol, 62% of their mean size", "signs": "agree"}, "of_which_zero_point_kJ_mol": -1.6, "entropy_at_298_K_J_mol_K": -183.5, "parting": ["Si–N 1.82 Å, order 0.84", "H–O 1.24 Å, order 0.55"], "forming": ["Si–O 2.40 Å, order 0.23", "H–N 1.25 Å, order 0.50"], "charge_on_the_first_reactants_atoms_e": 0.19, "structure_Å": "C 0.00 0.00 0.00; H 0.86 0.52 -0.44; H -0.11 0.32 1.05; H 0.19 -1.09 -0.03; N -1.23 0.35 -0.74; C -1.10 0.07 -2.18; H -0.89 -0.99 -2.36; H -2.05 0.33 -2.68; H -0.30 0.69 -2.61; Si -2.70 -0.40 0.01; H -3.93 0.33 -0.39; H -2.53 -0.85 1.40; H -2.75 -1.67 -0.79; C -2.55 4.00 1.51; H -3.28 4.55 0.89; H -2.97 3.83 2.50; H -1.65 4.63 1.58; C -2.22 2.70 0.82; O -2.58 1.61 1.32; O -1.57 2.78 -0.29; H -1.38 1.59 -0.59"}], "lowest_complexes_found": [{"what": "the products' complex", "enthalpy_over_the_free_reactants_at_298_K_kJ_mol": {"ωB97M-V": -72.6, "PW6B95-D3(BJ)": -70.7, "PBE0-D3(BJ)": -70.0, "r²SCAN-D4": -72.6, "range": "2.6 kJ/mol, 4% of their mean size", "signs": "agree"}, "entropy_at_298_K_J_mol_K": -177.4, "parting": ["Si–N 2.23 Å, order 0.34", "H–O 4.54 Å, order 0.00"], "forming": ["Si–O 1.75 Å, order 0.80; summed over that group's 2 donor atoms, 0.88", "H–N 1.02 Å, order 0.95"], "charge_on_the_first_reactants_atoms_e": 0.14}, {"what": "the reactants' complex", "enthalpy_over_the_free_reactants_at_298_K_kJ_mol": {"ωB97M-V": -37.0, "PW6B95-D3(BJ)": -32.4, "PBE0-D3(BJ)": -39.2, "r²SCAN-D4": -40.6, "range": "8.2 kJ/mol, 22% of their mean size", "signs": "agree"}, "entropy_at_298_K_J_mol_K": -162.8, "parting": ["Si–N 1.74 Å, order 1.01", "H–O 1.01 Å, order 0.89"], "forming": ["Si–O 3.66 Å, order 0.00", "H–N 1.76 Å, order 0.11"], "charge_on_the_first_reactants_atoms_e": 0.1}]}], "rates": {"°C": [100, 200, 300, 400], "log10_rate_constant_cm3_per_molecule_and_s": {"ωB97M-V": [-12.4, -13.0, -13.4, -13.6], "PW6B95-D3(BJ)": [-13.2, -13.7, -14.0, -14.1], "PBE0-D3(BJ)": [-11.6, -12.4, -12.9, -13.2], "r²SCAN-D4": [-10.8, -11.8, -12.4, -12.8], "CCSD(T)": [-12.7, -13.2, -13.6, -13.8], "range": [2.4, 1.9, 1.6, 1.3]}, "ωB97M-V_log10_chance_per_collision": [-2.9, -3.6, -4.1, -4.3], "ωB97M-V_limited_at_300_°C_by": "a saddle", "ωB97M-V_tunnelling_factor_at_the_highest_saddle": [1.0, 1.0, 1.0, 1.0]}, "doubts": ["Some of these results are doubtful; see the notes after them."], "notes_on_the_results": {"doubts": ["Its highest saddle lies below the free reactants in electronic energy, where transition-state theory overstates the rate. No barrier was sought on the way into the complex before it."]}, "run_times": ["search over shapes, conformers and spins, with the learned potential OrbMol-v2, 4 runs (8 to 13 atoms): 20 to 38 s each on 4 vCPUs (AMD EPYC, Intel Xeon).", "ωB97X-D3(BJ) relaxations and vibrations, and single points in four functionals, in PySCF, 3 runs (8 to 13 atoms): 95 to 245 s each on 4 vCPUs (AMD EPYC).", "ωB97X-D3(BJ) relaxations and vibrations, and single points in four functionals, in PySCF (11 atoms): 162 s on 8 vCPUs (AMD EPYC).", "search for a reaction's path, with the learned potential OrbMol-v2, 2 runs (21 atoms): 792 to 842 s each on 16 vCPUs (AMD EPYC).", "ωB97X-D3(BJ) saddle search and vibrations, and single points in four functionals, in PySCF (21 atoms): 1,708 s on 8 vCPUs (AMD EPYC).", "ωB97X-D3(BJ) relaxation of a complex, its vibrations, and single points in four functionals, in PySCF, 2 runs (21 atoms): 1,164 to 1,754 s each on 8 vCPUs (AMD EPYC, Intel Xeon).", "CCSD(T) in a triple-zeta basis, and MP2 in that and a quadruple-zeta one, in PySCF (21 atoms): 6,644 s on 32 vCPUs (Intel Xeon).", "CCSD(T) in a triple-zeta basis, and MP2 in that and a quadruple-zeta one, in PySCF, 3 runs (8 to 13 atoms): 94 to 399 s each on 8 vCPUs (AMD EPYC, Intel Xeon).", "CCSD(T) in a triple-zeta basis, and MP2 in that and a quadruple-zeta one, in PySCF (10 atoms): 91 s on 4 vCPUs (AMD EPYC)."]}